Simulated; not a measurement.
{"material": "Cmcm Al₂TiO₅(010) on Amm2 BaTiO₃(010)", "family": "junctions of semiconductors and insulators", "design": {"substrate": "BaTiO3 Amm2", "film": "Al2TiO5", "fit": 1}, "method": "One abrupt interface between two stoichiometric slabs in vacuum, at 0 K, with the film strained to the substrate. Indices are on the axes of each space group's standard setting. Each crystal was relaxed beforehand in r²SCAN+rVV10 in VASP. The learned potential PET-MAD ranked its faces and endings, and with D3 chose the arrangement, and but for magnetic metals and some other magnets set the film's thinning and inner displacements and each slab's far face, which DFT holds as they are. r²SCAN+rVV10 in our DFT code (PAW, 480 eV, dipole correction) relaxed up to 6 Å on each side of the interface, and the same atoms of each slab alone, for up to three pairs of endings. The values are those of the pair with the highest work of separation less the cost of its two cuts, which is the potential's less what the bare slabs gain in DFT. Band edges are those of the unstrained bulk crystals in HSE06, plus any spin–orbit shift from r²SCAN in VASP, lined up by the atoms' potentials in each slab's middle, and followed to the interface along any field there.", "check_against_measurements": {"summary": "The valence offsets were compared with published measurements on 103 pairs, whatever face was measured, and the conduction offsets on 40, many of them derived from measured gaps. They were 0.91 and 0.93 eV off (root mean square). Half of the valence offsets were within 0.38 eV, but 19 missed by over 1 eV, and the worst by 3.9 eV. Sorted afterwards, those with a face that is said to be made neutral by a partly filled plane, or with a warning of a field, did no better than predicting no change, and those with a gap of over 6 eV were about 1.2 eV off. The work and the dipole are unchecked. About a fifth of the library was added after this comparison: most of its magnets, ordered alloys and semimetals, every crystal of over 24 atoms, and those with Pr, Nd or a noble gas.", "properties": {"valence offset": {"bar": "missed, with a mean error in a change of 0.92 eV, against a bar of 0.35 and 1.76 for predicting no change", "least_change_taken_as_resolved": "0.95 eV"}, "conduction offset": {"bar": "missed, with a mean error in a change of 0.70 eV, against a bar of 0.35 and 1.42 for predicting no change", "least_change_taken_as_resolved": "0.95 eV"}}}, "known_limit": "Our DFT code often warns that a k-mesh, which is shifted off Γ, lacks the crystal's symmetry. For 107 bulk crystals with that warning, the HSE06 gaps were within 0.1 eV of VASP's. Its effect on the slabs is untested.", "warnings": ["Nothing tests how far the two crystals would react in time, or whether this interface could be grown. Other faces, endings or oxygen contents can give very different values."], "caution": "Some of these results are doubtful; see the notes after them.", "substrate": {"formula": "BaTiO3", "space_group": "Amm2", "lattice_lengths_A": [3.972, 5.668, 5.683], "face": "(010)", "cells_in_the_ending": 1, "outer_planes_before_relaxing": "O, BaTiO at 1.4 Å, O₂ at 2.8 Å (the cut goes through a plane of O₂, and leaves it partly filled, with O)", "on_the_relaxed_bare_face": "each element's outermost atom lies at a depth of 0.0 Å for O, 1.1 Å for Ba and 1.2 Å for Ti", "hse06_gap_eV": 3.52, "r2scan_rvv10_gap_without_spin_orbit_coupling_eV": 2.44, "spin_orbit_coupling_included": true, "bare_ionisation_energy_eV": 6.99, "bare_electron_affinity_eV": 3.47}, "film": {"formula": "Al2TiO5", "space_group": "Cmcm", "lattice_lengths_A": [3.59, 9.327, 9.641], "face": "(010)", "cells_in_the_ending": 1, "outer_planes_before_relaxing": "O₂, Al₂ at 0.9 Å, TiO₂ at 1.3 Å, O₂ at 1.9 Å", "on_the_relaxed_bare_face": "each element's outermost atom lies at a depth of 0.0 Å for O, 1.0 Å for Al and 1.1 Å for Ti", "note": "The lattice lengths are the unstrained crystal's, and the bare levels the strained film's.", "hse06_gap_eV": 4.72, "r2scan_rvv10_gap_without_spin_orbit_coupling_eV": 3.43, "spin_orbit_coupling_included": false, "bare_ionisation_energy_eV": 9.19, "bare_electron_affinity_eV": 4.47}, "fit": "2 cells of Al₂TiO₅(010) on 3 of BaTiO₃(010), with [100] along [10-1], in 67.7 Å² and 233 atoms; the film is strained by +1.4% and −3.5% in the plane and +1.3% along its normal", "values": {"valence_offset_eV": -0.4, "conduction_offset_eV": 0.81, "work_of_separation_J_per_m2": 1.33, "shortest_distance_across_A": 1.83, "interface_dipole_eV": 1.81, "alignment": "straddling (type I), with the lower conduction edge in BaTiO₃ and the higher valence edge in BaTiO₃"}, "standard_errors": {}, "definitions": {"valence_offset_eV": "The film's valence edge less the substrate's.", "conduction_offset_eV": "The film's conduction edge less the substrate's.", "work_of_separation_J_per_m2": "The energy to part the interface into two relaxed slabs, with the film still strained.", "shortest_distance_across_A": "The shortest distance between an atom of the substrate and one of the film.", "interface_dipole_eV": "How far joining raises the film's levels against the substrate's, from where a common vacuum level puts them."}, "search": ["the learned potential PET-MAD, with D3's dispersion, relaxed 32 placings, and has a work of separation of 1.44 J/m² for this one", "BaTiO₃ ends, before relaxing and in one cell of its face, in O, BaTiO at 1.4 Å, O₂ at 2.8 Å (the cut goes through a plane of O₂, and leaves it partly filled, with O)", "Al₂TiO₅ ends, before relaxing and in one cell of its face, in O₂, Al₂ at 0.9 Å, TiO₂ at 1.3 Å, O₂ at 1.9 Å"], "other_endings": [], "bonding": "shortest distance across 1.83 Å (Al–O, the film's atom first); contacts within 1.17 times their covalent radii and 0.7 Å of both atoms' shortest: Al–O 3.0 per nm² at 1.83–1.90 Å, Ti–O 1.5 per nm² at 1.85 Å, O–Ti 3.0 per nm² at 2.13–2.44 Å, O–Ba 5.9 per nm² at 2.43–3.09 Å, Al–Ba 1.5 per nm² at 3.42 Å", "structure": {"cell_A": [[3.972, 5.683, 0.0], [-7.943, 5.683, 0.0], [0.0, 0.0, 51.84]], "symbols": "O Ba Ti O O O Ba Ti O O O Ba Ti O O O Ba Ti O O O Ba Ti O O O Ba Ti O O O Ba Ti O O O Ba Ti O O O Ba Ti O O O Ba Ti O O O Ba Ti O O O Ba Ti O O O Ba Ti O O O Ba Ti O O O Ba Ti O O O Ba Ti O O O Ba Ti O O O Ba Ti O O O Ba Ti O O O Ba Ti O O O Ba Ti O O O O Al Al Ti O O O O O O Ti Al Al O O O O Al Al Ti O O O O O O Ti Al Al O O O O Al Al Ti O O O O O O Ti Al Al O O O O Al Al Ti O O O O O O Ti Al Al O O O O Al Al Ti O O O O O O Ti Al Al O O O O Al Al Ti O O O O O O Ti Al Al O O O O Al Al Ti O O O O O O Ti Al Al O O O O Al Al Ti O O O O O O Ti Al Al O O", "substrate_atoms": 105, "positions_from_the_learned_potential_A": [[-1.99, 7.1, 6.74], [-3.97, 5.69, 7.8], [-1.98, 8.31, 7.98], [-3.98, 8.7, 7.9], [-1.99, 7.2, 9.4], [-5.96, 4.43, 9.28], [-3.97, 8.54, 10.78], [-5.95, 5.6, 10.73], [-3.97, 5.75, 10.73], [-5.96, 4.35, 12.15], [-1.99, 7.2, 12.19], [-3.97, 5.69, 13.59], [-1.99, 8.47, 13.59], [-3.97, 8.6, 13.59], [-1.99, 7.2, 14.98], [-5.96, 4.35, 15.03], [-3.97, 8.53, 16.42], [-5.96, 5.62, 16.42], [-3.97, 5.76, 16.42], [-5.96, 4.35, 17.82], [-1.99, 7.2, 17.86], [-3.97, 5.69, 19.26], [-1.99, 8.47, 19.26], [-3.97, 8.6, 19.26], [-1.98, 7.21, 20.64], [-5.95, 4.36, 20.7], [-3.93, 8.53, 22.1], [-5.87, 5.62, 22.11], [-3.99, 5.78, 22.1], [-5.96, 4.41, 23.48], [-2.0, 7.23, 23.52], [-4.07, 5.65, 25.14], [-1.92, 8.26, 25.06], [-4.03, 8.62, 24.86], [-1.84, 6.77, 26.11], [-5.96, 7.1, 6.74], [0.0, 0.01, 7.8], [-5.95, 8.31, 7.98], [-0.0, 3.01, 7.9], [-5.96, 7.2, 9.4], [1.98, 4.43, 9.28], [0.0, 2.85, 10.78], [1.99, 5.6, 10.73], [-0.0, 0.06, 10.73], [1.99, 4.35, 12.15], [-5.96, 7.2, 12.19], [0.0, 0.01, 13.59], [-5.96, 8.47, 13.59], [0.0, 2.92, 13.59], [-5.96, 7.2, 14.98], [1.99, 4.35, 15.03], [0.0, 2.85, 16.42], [1.99, 5.62, 16.42], [0.0, 0.08, 16.42], [1.99, 4.35, 17.82], [-5.96, 7.2, 17.86], [0.0, 0.01, 19.26], [-5.96, 8.47, 19.26], [0.0, 2.92, 19.26], [-5.96, 7.22, 20.63], [1.96, 4.36, 20.69], [0.03, 2.86, 22.04], [2.04, 5.61, 22.06], [-0.06, 0.09, 22.04], [1.99, 4.38, 23.5], [-6.0, 7.2, 23.49], [-7.89, 5.66, 24.83], [-5.91, 8.46, 24.87], [-0.05, 3.02, 24.76], [-6.01, 7.1, 26.19], [1.98, 7.1, 6.74], [0.0, 5.69, 7.8], [-1.98, 2.63, 7.98], [-3.98, 3.01, 7.9], [-1.99, 1.51, 9.4], [-1.99, 4.43, 9.28], [-3.97, 2.85, 10.78], [-1.98, 5.6, 10.73], [-0.0, 5.75, 10.73], [-1.99, 4.35, 12.15], [-1.99, 1.51, 12.19], [0.0, 5.69, 13.59], [-1.99, 2.78, 13.59], [-3.97, 2.92, 13.59], [-1.99, 1.51, 14.98], [-1.99, 4.35, 15.03], [-3.97, 2.85, 16.42], [-1.99, 5.62, 16.42], [-0.0, 5.76, 16.42], [-1.99, 4.35, 17.82], [-1.99, 1.51, 17.86], [0.0, 5.69, 19.26], [-1.99, 2.78, 19.26], [-3.97, 2.92, 19.26], [-2.01, 1.52, 20.64], [-1.99, 4.35, 20.77], [-4.0, 2.87, 22.1], [-1.94, 5.64, 22.16], [-0.04, 5.75, 22.15], [-2.05, 4.43, 23.62], [-2.0, 1.5, 23.49], [0.22, 5.72, 25.05], [-1.87, 2.78, 24.76], [-4.07, 2.92, 24.95], [-1.95, 1.81, 26.25], [0.3, 4.42, 45.09], [-2.0, 6.1, 45.1], [-3.17, 6.93, 44.06], [1.47, 3.59, 44.05], [-2.84, 2.42, 44.06], [0.76, 1.97, 43.89], [-4.47, 5.72, 43.9], [-6.82, 5.27, 43.26], [-1.85, 3.84, 43.07], [0.64, 4.19, 42.52], [-2.35, 6.33, 42.52], [-5.82, 6.68, 42.49], [-3.3, 4.88, 42.06], [-0.4, 2.8, 42.06], [1.04, 1.78, 41.23], [-4.73, 5.89, 41.24], [-0.81, 3.08, 40.34], [-2.89, 4.6, 40.34], [-4.26, 5.57, 39.49], [0.57, 2.11, 39.48], [-1.85, 3.84, 39.06], [-0.31, 0.61, 39.0], [-5.37, 4.23, 39.0], [-5.82, 6.68, 38.58], [-2.84, 2.42, 38.27], [-0.4, 2.8, 37.85], [-3.29, 4.87, 37.85], [-6.81, 5.26, 37.79], [-4.39, 3.53, 37.36], [-1.29, 1.31, 37.36], [0.06, 0.31, 36.48], [-5.74, 4.52, 36.48], [0.22, 4.53, 35.65], [-1.92, 6.0, 35.65], [-3.27, 6.99, 34.76], [1.57, 3.53, 34.76], [-2.84, 2.42, 34.34], [0.68, 2.03, 34.28], [-4.37, 5.65, 34.28], [-6.81, 5.26, 33.85], [-1.85, 3.84, 33.55], [0.59, 4.23, 33.13], [-2.3, 6.29, 33.13], [-5.82, 6.68, 33.06], [-3.4, 4.95, 32.64], [-0.29, 2.73, 32.64], [1.1, 1.78, 31.73], [-4.78, 5.91, 31.8], [-0.72, 3.09, 30.89], [-2.95, 4.6, 30.89], [-4.42, 5.74, 30.09], [0.6, 2.05, 29.98], [-1.84, 3.87, 29.71], [-0.45, 0.65, 29.58], [-5.23, 4.26, 29.49], [-5.89, 6.67, 29.04], [-0.86, 5.22, 28.85], [-0.33, 2.77, 28.29], [-3.21, 4.88, 27.73], [-6.8, 5.07, 28.23], [-4.37, 3.57, 28.02], [-1.29, 1.29, 27.88], [3.83, 5.73, 27.23], [-5.77, 4.15, 26.88], [-1.69, 1.58, 45.09], [-3.99, 3.26, 45.1], [-5.16, 4.09, 44.06], [-0.52, 0.75, 44.05], [-0.85, 5.26, 44.06], [2.75, 4.81, 43.89], [-2.48, 8.56, 43.9], [-4.83, 8.11, 43.26], [0.14, 6.68, 43.07], [-1.34, 1.35, 42.52], [-4.34, 3.49, 42.52], [-3.83, 9.52, 42.49], [-1.31, 7.72, 42.06], [1.59, 5.64, 42.06], [3.03, 4.63, 41.23], [-2.74, 8.73, 41.24], [1.18, 5.92, 40.34], [-0.9, 7.44, 40.34], [-2.28, 8.41, 39.49], [2.56, 4.95, 39.48], [0.14, 6.68, 39.06], [1.67, 3.45, 39.0], [-3.38, 7.07, 39.0], [-3.83, 9.53, 38.58], [-0.85, 5.26, 38.27], [1.59, 5.65, 37.85], [-1.31, 7.72, 37.85], [-4.83, 8.1, 37.79], [-2.41, 6.37, 37.36], [0.7, 4.15, 37.36], [2.05, 3.15, 36.48], [-3.76, 7.37, 36.48], [-1.77, 1.69, 35.65], [-3.91, 3.16, 35.65], [-5.26, 4.15, 34.76], [-0.42, 0.69, 34.76], [-0.85, 5.26, 34.34], [2.67, 4.87, 34.28], [-2.39, 8.49, 34.28], [-4.83, 8.1, 33.85], [0.14, 6.68, 33.55], [-1.39, 1.38, 33.13], [-4.28, 3.45, 33.13], [-3.83, 9.52, 33.06], [-1.41, 7.79, 32.64], [1.69, 5.57, 32.64], [3.04, 4.57, 31.8], [-2.78, 8.77, 31.77], [1.21, 5.84, 30.87], [-0.89, 7.49, 30.94], [-2.33, 8.4, 30.02], [2.75, 4.82, 30.08], [0.16, 6.72, 29.66], [1.69, 3.51, 29.39], [-3.19, 6.86, 29.61], [-3.74, 9.51, 29.27], [-2.9, 2.58, 28.91], [1.3, 5.9, 28.2], [-1.25, 7.72, 28.44], [-5.38, 8.04, 27.71], [-2.47, 6.52, 27.91], [0.63, 4.27, 28.1], [1.74, 3.84, 26.67], [-3.79, 7.64, 27.3]], "relaxed_positions_A": [[-1.99, 7.1, 6.74], [-3.97, 5.69, 7.8], [-1.98, 8.31, 7.98], [-3.98, 8.7, 7.9], [-1.99, 7.2, 9.4], [-5.96, 4.43, 9.28], [-3.97, 8.54, 10.78], [-5.95, 5.6, 10.73], [-3.97, 5.75, 10.73], [-5.96, 4.35, 12.15], [-1.99, 7.2, 12.19], [-3.97, 5.69, 13.59], [-1.99, 8.47, 13.59], [-3.97, 8.6, 13.59], [-1.99, 7.2, 14.98], [-5.96, 4.35, 15.03], [-3.97, 8.53, 16.42], [-5.96, 5.62, 16.42], [-3.97, 5.76, 16.42], [-5.96, 4.35, 17.82], [-1.99, 7.2, 17.86], [-3.97, 5.69, 19.26], [-1.99, 8.47, 19.26], [-3.97, 8.6, 19.26], [-1.98, 7.2, 20.65], [-5.96, 4.36, 20.7], [-3.94, 8.53, 22.09], [-5.88, 5.62, 22.11], [-4.0, 5.77, 22.1], [-5.97, 4.41, 23.49], [-2.0, 7.23, 23.5], [-4.07, 5.64, 25.1], [-1.94, 8.29, 25.02], [-4.03, 8.61, 24.84], [-1.9, 6.82, 26.11], [-5.96, 7.1, 6.74], [0.0, 0.01, 7.8], [-5.95, 8.31, 7.98], [-0.0, 3.01, 7.9], [-5.96, 7.2, 9.4], [1.98, 4.43, 9.28], [0.0, 2.85, 10.78], [1.99, 5.6, 10.73], [-0.0, 0.06, 10.73], [1.99, 4.35, 12.15], [-5.96, 7.2, 12.19], [0.0, 0.01, 13.59], [-5.96, 8.47, 13.59], [0.0, 2.92, 13.59], [-5.96, 7.2, 14.98], [1.99, 4.35, 15.03], [0.0, 2.85, 16.42], [1.99, 5.62, 16.42], [0.0, 0.08, 16.42], [1.99, 4.35, 17.82], [-5.96, 7.2, 17.86], [0.0, 0.01, 19.26], [-5.96, 8.47, 19.26], [0.0, 2.92, 19.26], [-5.96, 7.22, 20.63], [1.96, 4.35, 20.69], [0.02, 2.86, 22.03], [2.04, 5.62, 22.05], [-0.06, 0.08, 22.04], [1.99, 4.38, 23.51], [-6.0, 7.2, 23.47], [-7.9, 5.67, 24.84], [-5.92, 8.48, 24.83], [-0.05, 3.01, 24.74], [-6.02, 7.07, 26.15], [1.98, 7.1, 6.74], [0.0, 5.69, 7.8], [-1.98, 2.63, 7.98], [-3.98, 3.01, 7.9], [-1.99, 1.51, 9.4], [-1.99, 4.43, 9.28], [-3.97, 2.85, 10.78], [-1.98, 5.6, 10.73], [-0.0, 5.75, 10.73], [-1.99, 4.35, 12.15], [-1.99, 1.51, 12.19], [0.0, 5.69, 13.59], [-1.99, 2.78, 13.59], [-3.97, 2.92, 13.59], [-1.99, 1.51, 14.98], [-1.99, 4.35, 15.03], [-3.97, 2.85, 16.42], [-1.99, 5.62, 16.42], [0.0, 5.76, 16.42], [-1.99, 4.35, 17.82], [-1.99, 1.51, 17.86], [0.0, 5.69, 19.26], [-1.99, 2.78, 19.26], [-3.97, 2.92, 19.26], [-2.01, 1.51, 20.64], [-1.99, 4.35, 20.76], [-4.0, 2.87, 22.1], [-1.94, 5.64, 22.15], [-0.04, 5.75, 22.14], [-2.05, 4.43, 23.62], [-2.01, 1.49, 23.49], [0.19, 5.74, 25.07], [-1.88, 2.78, 24.76], [-4.06, 2.92, 24.93], [-1.92, 1.82, 26.27], [0.32, 4.42, 45.13], [-1.98, 6.11, 45.13], [-3.15, 6.93, 44.1], [1.49, 3.59, 44.09], [-2.82, 2.42, 44.1], [0.79, 1.97, 43.92], [-4.44, 5.72, 43.94], [-6.79, 5.27, 43.3], [-1.82, 3.84, 43.1], [0.67, 4.19, 42.55], [-2.33, 6.34, 42.56], [-5.79, 6.69, 42.52], [-3.27, 4.88, 42.1], [-0.37, 2.8, 42.1], [1.06, 1.79, 41.27], [-4.71, 5.9, 41.27], [-0.78, 3.08, 40.38], [-2.86, 4.6, 40.38], [-4.24, 5.57, 39.52], [0.6, 2.11, 39.52], [-1.82, 3.84, 39.1], [-0.29, 0.61, 39.04], [-5.34, 4.23, 39.04], [-5.8, 6.69, 38.61], [-2.82, 2.42, 38.31], [-0.38, 2.81, 37.88], [-3.27, 4.88, 37.89], [-6.79, 5.26, 37.82], [-4.37, 3.53, 37.4], [-1.26, 1.31, 37.4], [0.09, 0.32, 36.52], [-5.72, 4.53, 36.52], [0.24, 4.53, 35.68], [-1.9, 6.0, 35.68], [-3.25, 7.0, 34.8], [1.59, 3.53, 34.8], [-2.82, 2.42, 34.38], [0.7, 2.03, 34.32], [-4.35, 5.65, 34.31], [-6.79, 5.27, 33.89], [-1.82, 3.84, 33.59], [0.62, 4.23, 33.16], [-2.27, 6.3, 33.16], [-5.79, 6.69, 33.1], [-3.38, 4.95, 32.68], [-0.27, 2.73, 32.68], [1.12, 1.77, 31.76], [-4.76, 5.92, 31.82], [-0.7, 3.09, 30.94], [-2.91, 4.62, 30.94], [-4.39, 5.75, 30.1], [0.61, 2.05, 30.0], [-1.82, 3.87, 29.76], [-0.49, 0.69, 29.62], [-5.16, 4.26, 29.51], [-5.89, 6.66, 29.08], [-0.81, 5.19, 28.92], [-0.26, 2.75, 28.3], [-3.19, 4.93, 27.73], [-6.78, 5.04, 28.25], [-4.33, 3.58, 28.02], [-1.27, 1.3, 27.9], [3.84, 5.71, 27.27], [-5.74, 4.15, 26.9], [-1.66, 1.58, 45.13], [-3.96, 3.26, 45.13], [-5.14, 4.09, 44.1], [-0.49, 0.75, 44.09], [-0.83, 5.26, 44.1], [2.77, 4.81, 43.92], [-2.46, 8.56, 43.94], [-4.81, 8.11, 43.3], [0.16, 6.68, 43.1], [-1.32, 1.35, 42.55], [-4.31, 3.49, 42.56], [-3.81, 9.53, 42.52], [-1.29, 7.72, 42.1], [1.61, 5.64, 42.1], [3.05, 4.63, 41.27], [-2.72, 8.74, 41.27], [1.2, 5.92, 40.38], [-0.88, 7.44, 40.38], [-2.25, 8.42, 39.52], [2.58, 4.95, 39.52], [0.16, 6.68, 39.1], [1.7, 3.45, 39.04], [-3.36, 7.07, 39.04], [-3.81, 9.53, 38.61], [-0.83, 5.26, 38.31], [1.61, 5.65, 37.88], [-1.28, 7.72, 37.89], [-4.8, 8.11, 37.82], [-2.38, 6.37, 37.4], [0.72, 4.15, 37.4], [2.07, 3.16, 36.52], [-3.73, 7.37, 36.52], [-1.75, 1.69, 35.68], [-3.88, 3.16, 35.68], [-5.23, 4.15, 34.8], [-0.4, 0.69, 34.8], [-0.83, 5.26, 34.38], [2.69, 4.88, 34.32], [-2.36, 8.49, 34.31], [-4.8, 8.11, 33.89], [0.16, 6.68, 33.59], [-1.37, 1.39, 33.16], [-4.26, 3.46, 33.16], [-3.81, 9.53, 33.1], [-1.39, 7.79, 32.68], [1.72, 5.57, 32.68], [3.06, 4.58, 31.84], [-2.75, 8.77, 31.81], [1.22, 5.85, 30.91], [-0.86, 7.5, 30.97], [-2.28, 8.41, 30.06], [2.79, 4.83, 30.12], [0.18, 6.72, 29.67], [1.74, 3.53, 29.41], [-3.18, 6.89, 29.63], [-3.65, 9.58, 29.4], [-2.86, 2.59, 28.91], [1.3, 5.92, 28.19], [-1.22, 7.72, 28.45], [-5.48, 8.0, 27.66], [-2.53, 6.61, 27.89], [0.66, 4.28, 28.13], [1.71, 3.84, 26.66], [-3.84, 7.76, 27.35]], "largest_force_eV_per_A": 0.042}, "notes_on_the_results": {"warnings": ["BaTiO₃'s bare levels, and so the dipole, are those of its partly filled plane, and may be far from a real surface's. So may the line-up, where the crystals hardly bond."]}, "run_times": ["structure search with the learned potential PET-MAD and D3 (233 atoms): 1,413 s on 16 vCPUs (AMD EPYC).", "r²SCAN+rVV10 potentials and edges of a bulk crystal in our DFT code, 2 runs (5 to 16 atoms): 7 to 17 s each on 16 vCPUs (AMD EPYC, Intel Xeon).", "HSE06 band edges of a bulk crystal in our DFT code, 2 runs (5 to 16 atoms): 11 to 19 s each on 16 vCPUs (AMD EPYC, Intel Xeon).", "r²SCAN+rVV10 relaxation of a slab in our DFT code, 3 runs (105 to 233 atoms): 66 to 1,790 s each on 16 vCPUs (AMD EPYC, Intel Xeon).", "r²SCAN+rVV10 single point of a slab in our DFT code, 3 runs (105 to 233 atoms): 63 to 259 s each on 16 vCPUs (AMD EPYC)."]}